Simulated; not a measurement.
{"formula": "ZnPtTeO6", "space_group": "P4_2nm", "property": "Bader charges", "method": {"name": "r²SCAN, with Bader's analysis of the density", "program": "our DFT code", "known_error": "In our tests on over 100 crystals, our DFT code's and VASP's mean charges of an element differed by 0.01 e in the median, and by about 0.3 e at most, in perchlorates, where our DFT code's match a calculation with all the electrons."}, "notes": ["A Bader charge is not an oxidation state: in a salt it's usually smaller, and in an alloy it also counts how the atoms share the space.", "Our own script averages the atoms' charges, and gives any maximum of the density on a bond between two like atoms of a non-metal or metalloid to those atoms.", "The values leave out spin–orbit coupling.", "The remaining notes are on the crystal's structure and ground state.", "The gap of an oxide of Zn, Cd, In or tetravalent Sn in r²SCAN is often half the real one."], "caution": "The crystal's structure or ground state is in some doubt; see the notes after the results.", "structure": {"cell": {"a": 4.613, "c": 9.292}, "sites": [["Zn", "2a", 0, 0, 0], ["Pt", "2a", 0, 0, 0.3327], ["Te", "2a", 0, 0, 0.6683], ["O", "4c", 0.1882, 0.1882, 0.5041], ["O", "4c", 0.1928, 0.1928, 0.8275], ["O", "4c", 0.2003, 0.2003, 0.1671]], "relaxed_in": "r²SCAN", "starting_structure": "a guess, made by putting other elements into another crystal's structure, and relaxing or resizing it with learned potentials"}, "values": {"mean_charges_e": {"Zn": 1.46, "Pt": 1.73, "Te": 3.35, "O": -1.09}, "mean_basin_volumes_Å3": {"Zn": 8.1, "Pt": 12.5, "Te": 9.0, "O": 11.5}}, "ground_state": {"method": "r²SCAN", "program": "our DFT code", "energy_above_hull_meV_per_atom": 0, "magnetic_order": "none"}, "notes_on_the_results": {"notes": ["The remaining notes are on the crystal's structure and ground state.", "Learned potentials relaxed some other structures of this formula and put them higher, and DFT didn't calculate them, so one may still be lower."]}, "run_times": {"this_property": ["Our DFT code, r²SCAN single point with Bader charges (18 atoms, 192 k-points): 32 s on 4 vCPUs (AMD EPYC)."]}}